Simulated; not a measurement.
{"material": "F-43m TbNiSb(110) on F-43m YPtSb(110)", "family": "junctions of semiconductors and insulators", "design": {"substrate": "YPtSb", "film": "TbNiSb", "fit": 1}, "method": "One abrupt interface between two stoichiometric slabs in vacuum, at 0 K, with the film strained to the substrate. Indices are on the axes of each space group's standard setting. Each crystal was relaxed beforehand in r²SCAN+rVV10 in VASP. The learned potential PET-MAD ranked its faces and endings, and with D3 chose the arrangement, and but for magnetic metals and some other magnets set the film's thinning and inner displacements and each slab's far face, which DFT holds as they are. r²SCAN+rVV10 in our DFT code (PAW, 480 eV, dipole correction) relaxed up to 6 Å on each side of the interface, and the same atoms of each slab alone, for up to three pairs of endings. The values are those of the pair with the highest work of separation less the cost of its two cuts, which is the potential's less what the bare slabs gain in DFT. Band edges are those of the unstrained bulk crystals in HSE06, plus any spin–orbit shift from r²SCAN in VASP, lined up by the atoms' potentials in each slab's middle, and followed to the interface along any field there.", "check_against_measurements": {"summary": "The valence offsets were compared with published measurements on 103 pairs, whatever face was measured, and the conduction offsets on 40, many of them derived from measured gaps. They were 0.91 and 0.93 eV off (root mean square). Half of the valence offsets were within 0.38 eV, but 19 missed by over 1 eV, and the worst by 3.9 eV. Sorted afterwards, those with a face that is said to be made neutral by a partly filled plane, or with a warning of a field, did no better than predicting no change, and those with a gap of over 6 eV were about 1.2 eV off. The work and the dipole are unchecked. About a fifth of the library was added after this comparison: most of its magnets, ordered alloys and semimetals, every crystal of over 24 atoms, and those with Pr, Nd or a noble gas.", "properties": {"valence offset": {"bar": "missed, with a mean error in a change of 0.92 eV, against a bar of 0.35 and 1.76 for predicting no change", "least_change_taken_as_resolved": "0.95 eV"}, "conduction offset": {"bar": "missed, with a mean error in a change of 0.70 eV, against a bar of 0.35 and 1.42 for predicting no change", "least_change_taken_as_resolved": "0.95 eV"}}}, "known_limit": "Where our DFT code holds a lanthanide's 4f shell in the core, it uses pslibrary's PAW files with an added f projector. That projector was set by agreement with VASP, so a repeat in VASP isn't wholly independent. Our DFT code often warns that a k-mesh, which is shifted off Γ, lacks the crystal's symmetry. For 107 bulk crystals with that warning, the HSE06 gaps were within 0.1 eV of VASP's. Its effect on the slabs is untested.", "warnings": ["The 4f electrons of Tb are held in the core, as for a trivalent atom, by pslibrary's PAW files with an added f projector that was set by agreement with VASP.", "Nothing tests how far the two crystals would react in time, or whether this interface could be grown. Other faces, endings or oxygen contents can give very different values."], "caution": "Some of these results are doubtful; see the notes after them.", "substrate": {"formula": "YPtSb", "space_group": "F-43m", "lattice_lengths_A": [6.566, 6.566, 6.566], "face": "(110)", "cells_in_the_ending": 1, "outer_planes_before_relaxing": "YPtSb, YPtSb at 2.3 Å", "on_the_relaxed_bare_face": "each element's outermost atom lies at a depth of 0.0 Å for Sb, 0.1 Å for Y and 0.3 Å for Pt", "hse06_gap_eV": 0.64, "r2scan_rvv10_gap_without_spin_orbit_coupling_eV": 0.53, "spin_orbit_coupling_included": true, "bare_ionisation_energy_eV": 3.65, "bare_electron_affinity_eV": 3.01}, "film": {"formula": "TbNiSb", "space_group": "F-43m", "lattice_lengths_A": [6.316, 6.316, 6.316], "face": "(110)", "cells_in_the_ending": 1, "outer_planes_before_relaxing": "TbNiSb, TbNiSb at 2.2 Å", "on_the_relaxed_bare_face": "each element's outermost atom lies at a depth of 0.0 Å for Sb, 0.1 Å for Tb and 0.3 Å for Ni", "note": "The lattice lengths are the unstrained crystal's, and the bare levels the strained film's.", "hse06_gap_eV": 0.45, "r2scan_rvv10_gap_without_spin_orbit_coupling_eV": 0.43, "spin_orbit_coupling_included": true, "bare_ionisation_energy_eV": 3.97, "bare_electron_affinity_eV": 3.52}, "fit": "1 cell of TbNiSb(110) on 1 of YPtSb(110), with [1-10] along [1-10], in 30.5 Å² and 60 atoms; the film is strained by +4.0% and +4.0% in the plane and −2.3% along its normal", "values": {"valence_offset_eV": -0.6, "conduction_offset_eV": -0.8, "work_of_separation_J_per_m2": 2.97, "shortest_distance_across_A": 2.71, "interface_dipole_eV": -0.28, "alignment": "a broken gap (type III), with the lower conduction edge in TbNiSb and the higher valence edge in YPtSb"}, "standard_errors": {}, "definitions": {"valence_offset_eV": "The film's valence edge less the substrate's.", "conduction_offset_eV": "The film's conduction edge less the substrate's.", "work_of_separation_J_per_m2": "The energy to part the interface into two relaxed slabs, with the film still strained.", "shortest_distance_across_A": "The shortest distance between an atom of the substrate and one of the film.", "interface_dipole_eV": "How far joining raises the film's levels against the substrate's, from where a common vacuum level puts them."}, "search": ["the learned potential PET-MAD, with D3's dispersion, relaxed 32 placings, and has a work of separation of 2.97 J/m² for this one", "YPtSb ends, before relaxing and in one cell of its face, in YPtSb, YPtSb at 2.3 Å", "TbNiSb ends, before relaxing and in one cell of its face, in TbNiSb, TbNiSb at 2.2 Å", "the potential has no spin, and was given Y in place of Tb"], "other_endings": [], "bonding": "shortest distance across 2.71 Å (Ni–Sb, the film's atom first); contacts within 1.17 times their covalent radii and 0.7 Å of both atoms' shortest: Ni–Sb 3.3 per nm² at 2.71 Å, Ni–Y 3.3 per nm² at 2.76 Å, Tb–Pt 3.3 per nm² at 2.84 Å, Sb–Pt 3.3 per nm² at 2.84 Å, Sb–Y 6.6 per nm² at 3.22–3.23 Å, Tb–Sb 6.6 per nm² at 3.23 Å", "structure": {"cell_A": [[4.643, 0.0, 0.0], [0.0, 6.566, 0.0], [0.0, 0.0, 56.0]], "symbols": "Y Pt Sb Y Pt Sb Y Pt Sb Y Pt Sb Y Pt Sb Y Pt Sb Y Pt Sb Y Pt Sb Y Pt Sb Y Pt Sb Tb Ni Sb Tb Ni Sb Tb Ni Sb Tb Ni Sb Tb Ni Sb Tb Ni Sb Tb Ni Sb Tb Ni Sb Tb Ni Sb Tb Ni Sb", "substrate_atoms": 30, "positions_from_the_learned_potential_A": [[2.32, 3.27, 6.68], [0.0, 4.96, 6.88], [2.32, 6.56, 6.58], [0.0, 0.02, 9.0], [2.32, 1.68, 8.98], [4.64, 3.27, 9.01], [2.32, 3.28, 11.32], [0.0, 4.92, 11.32], [2.32, 0.0, 11.32], [0.0, 6.57, 13.64], [2.32, 1.64, 13.64], [0.0, 3.28, 13.64], [2.32, 3.28, 15.96], [0.0, 4.92, 15.96], [2.32, 0.0, 15.96], [0.0, 0.0, 18.29], [2.32, 1.64, 18.29], [0.0, 3.28, 18.29], [2.32, 3.28, 20.61], [0.0, 4.92, 20.61], [2.32, 6.57, 20.61], [0.0, 0.0, 22.93], [2.32, 1.64, 22.93], [0.0, 3.28, 22.93], [2.32, 3.29, 25.23], [4.64, 4.93, 25.24], [2.32, 6.56, 25.23], [0.0, 6.55, 27.56], [2.32, 1.63, 27.53], [0.0, 3.3, 27.56], [0.0, 6.56, 49.34], [2.33, 1.67, 49.18], [0.01, 3.19, 49.42], [2.33, 3.3, 47.19], [0.01, 4.91, 47.2], [2.33, 6.53, 47.21], [0.01, 0.0, 45.01], [2.33, 1.6, 45.01], [0.01, 3.26, 45.01], [2.33, 3.29, 42.83], [0.01, 4.88, 42.83], [2.33, 6.54, 42.83], [0.01, 0.0, 40.65], [2.33, 1.6, 40.65], [0.01, 3.26, 40.65], [2.33, 3.29, 38.47], [0.01, 4.88, 38.47], [2.33, 6.54, 38.47], [0.01, 0.0, 36.29], [2.33, 1.6, 36.29], [0.01, 3.26, 36.29], [2.33, 3.29, 34.12], [0.01, 4.88, 34.12], [2.32, 6.55, 34.12], [0.0, 0.01, 31.95], [2.33, 1.6, 31.95], [0.0, 3.27, 31.95], [2.32, 3.31, 29.8], [0.0, 4.88, 29.77], [2.32, 6.52, 29.8]], "relaxed_positions_A": [[2.32, 3.27, 6.68], [0.0, 4.96, 6.88], [2.32, 6.56, 6.58], [0.0, 0.02, 9.0], [2.32, 1.68, 8.98], [4.64, 3.27, 9.01], [2.32, 3.28, 11.32], [0.0, 4.92, 11.32], [2.32, 0.0, 11.32], [0.0, 6.57, 13.64], [2.32, 1.64, 13.64], [0.0, 3.28, 13.64], [2.32, 3.28, 15.96], [0.0, 4.92, 15.96], [2.32, 0.0, 15.96], [0.0, 0.0, 18.29], [2.32, 1.64, 18.29], [0.0, 3.28, 18.29], [2.32, 3.28, 20.61], [0.0, 4.92, 20.61], [2.32, 6.57, 20.61], [0.0, 0.0, 22.93], [2.32, 1.64, 22.93], [0.0, 3.28, 22.93], [2.32, 3.29, 25.24], [4.64, 4.93, 25.24], [2.32, 6.56, 25.24], [0.0, 6.55, 27.58], [2.32, 1.63, 27.53], [0.0, 3.31, 27.58], [0.0, 6.56, 49.36], [2.33, 1.67, 49.2], [0.01, 3.18, 49.44], [2.33, 3.3, 47.21], [0.0, 4.9, 47.22], [2.32, 6.53, 47.23], [0.0, -0.0, 45.03], [2.33, 1.59, 45.03], [0.0, 3.26, 45.03], [2.32, 3.28, 42.85], [0.0, 4.88, 42.85], [2.33, 6.54, 42.85], [0.0, -0.0, 40.67], [2.33, 1.59, 40.67], [0.0, 3.26, 40.67], [2.32, 3.28, 38.49], [0.0, 4.88, 38.49], [2.33, 6.54, 38.49], [0.0, -0.0, 36.31], [2.33, 1.59, 36.31], [0.0, 3.26, 36.31], [2.32, 3.28, 34.14], [0.01, 4.87, 34.14], [2.32, 6.54, 34.14], [0.0, 0.0, 31.97], [2.32, 1.59, 31.97], [0.0, 3.26, 31.97], [2.32, 3.31, 29.82], [0.0, 4.88, 29.78], [2.32, 6.52, 29.82]], "largest_force_eV_per_A": 0.01}, "notes_on_the_results": {"warnings": ["In the slab of TbNiSb, the elements' potentials have shifted from the bulk's by amounts that differ by 0.42 eV, and their mean places its edges.", "The gap is broken only by edges that were corrected afterwards, with no charge allowed to follow."]}, "run_times": ["structure search with the learned potential PET-MAD and D3 (60 atoms): 118 s on 16 vCPUs (AMD EPYC).", "r²SCAN+rVV10 potentials and edges of a bulk crystal in our DFT code, 2 runs (3 atoms): 6 s each on 16 vCPUs (AMD EPYC).", "HSE06 band edges of a bulk crystal in our DFT code (3 atoms): 9 s on 16 vCPUs (AMD EPYC).", "HSE06 band edges of a bulk crystal in our DFT code (3 atoms): 18 s on 16 vCPUs (AMD EPYC).", "r²SCAN+rVV10 relaxation of a slab in our DFT code, 3 runs (30 to 60 atoms): 72 to 454 s each on 16 vCPUs (AMD EPYC, Intel Xeon).", "r²SCAN+rVV10 single point of a slab in our DFT code, 3 runs (30 to 60 atoms): 25 to 104 s each on 16 vCPUs (AMD EPYC)."]}